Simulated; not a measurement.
{"formula": "ZrNb2Sb", "space_group": "Cmcm", "property": "orbital make-up of the electronic states", "method": {"name": "r²SCAN, with Löwdin's projections of the states", "program": "our DFT code", "known_error": "In our tests on 61 crystals, our DFT code and VASP agreed within 0.05 eV on a centre and 1 point on a share nine times in ten, but another choice of orbitals often changes a share by 10 to 60% of itself, and typically moves a centre by 0.1 eV, or by 0.3 for an early metal's d and 0.7 for a metal's p."}, "notes": ["Our DFT code projects the states on free atoms' orbitals, made orthogonal by Löwdin's method, and our own script averages over energy, so counts and shares are approximate.", "A shell's centre is the mean energy of the middle 80% of its filled states, over all its element's atoms, and its marks are the means around their 10% and 90% points. Its count includes its share of the bonds, so a formally empty shell has one too.", "Energies are from the Fermi level, and states are counted down to −17 eV. A shell may have gaps between its marks, so its centre is a mean and needn't be a level. Weight in a distant band can pull a mark far out, and the centre too.", "Densities of states are of both spins, and are converged to about 5%, except beside narrow peaks and in dips. Those at the Fermi level are averaged over about 0.1 eV, so beside a steep edge they take in its tail.", "The rest of the states lies in shells that aren't named, such as most elements' outer s, or in no orbital, as between the atoms. Most metals' empty p shells aren't projected on, so their neighbours' counts and shares take in part of that weight.", "These states are calculated without spin–orbit coupling, which would split Sb 5p."], "caution": "The crystal's structure or ground state is in some doubt; see the notes after the results.", "values": {"filled_shells": {"Zr 4d": {"electrons_per_atom": 3.3, "centre_eV": -2.11, "lower_mark_eV": -5.8, "upper_mark_eV": -0.4}, "Nb 4d": {"electrons_per_atom": 4.2, "centre_eV": -1.85, "lower_mark_eV": -3.9, "upper_mark_eV": -0.5}, "Sb 5s": {"electrons_per_atom": 1.4, "centre_eV": -10.56, "lower_mark_eV": -11.2, "upper_mark_eV": -8.0}, "Sb 5p": {"electrons_per_atom": 3.5, "centre_eV": -3.95, "lower_mark_eV": -5.5, "upper_mark_eV": -1.8}}, "states_at_the_fermi_level_per_eV_per_atom": 0.59, "mean_states_per_eV_per_atom_in_ranges_from_the_fermi_level": {"−1.5 to 0 eV": 0.97, "−0.3 to 0 eV": 0.71, "0 to 0.3 eV": 0.53, "0 to 1.5 eV": 0.66}, "shares_at_the_fermi_level_percent": {"Nb 4d": 52, "Zr 4d": 30, "Sb 5p": 5, "Sb 5s": 1, "the rest": 12}, "states_at_the_fermi_level_per_eV_per_atom_of_its_element": {"Zr 4d": 0.72, "Nb 4d": 0.62, "Sb 5s": 0.013, "Sb 5p": 0.11}}, "structure": {"cell": {"a": 3.623, "b": 20.237, "c": 4.434}, "sites": [["Zr", "4c", 0, 0.1927, 0.25], ["Nb", "4c", 0, 0.5617, 0.25], ["Nb", "4c", 0, 0.9472, 0.25], ["Sb", "4c", 0, 0.3383, 0.25]], "relaxed_in": "r²SCAN", "starting_structure": "a guess, made by putting other elements into another crystal's structure, and relaxing or resizing it with learned potentials"}, "ground_state": {"method": "r²SCAN", "program": "our DFT code", "energy_above_hull_meV_per_atom": 4, "magnetic_order": "none"}, "notes_on_the_results": {"notes": ["Within 1.5 eV of the Fermi level the density of states, per eV and atom and averaged over about 0.1 eV, is highest (1.55) at −1.35 eV. It stays above half of that from −1.68 to −1.02 eV, which reaches beyond those 1.5 eV. Within 1.5 eV of the Fermi level it is lowest (0.50) at +0.15 eV.", "The remaining notes are on the crystal's structure and ground state.", "Learned potentials relaxed some other structures of this formula and put them higher, and DFT didn't calculate them, so one may still be lower."]}, "run_times": {"this_property": ["Our DFT code, r²SCAN single point with density of states (8 atoms, 800 k-points, 4,860-point k-mesh for the density of states): 43 s on 16 vCPUs (AMD EPYC)."]}}